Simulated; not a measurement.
{"material": "F-43m NiMnSb(111) on Fm-3m BaF₂(111)", "family": "metals on semiconductors and insulators", "design": {"substrate": "BaF2", "film": "NiMnSb", "fit": 1}, "method": "One abrupt interface between two stoichiometric slabs in vacuum, at 0 K, with the film strained to the substrate. Indices are on the axes of each space group's standard setting. Each crystal was relaxed beforehand in r²SCAN+rVV10 in VASP. The learned potential PET-MAD ranked its faces and endings, and with D3 chose the arrangement, and but for magnetic metals and some other magnets set the film's thinning and inner displacements and each slab's far face, which DFT holds as they are. r²SCAN+rVV10 in our DFT code (PAW, 480 eV, dipole correction) relaxed up to 6 Å on each side of the interface, and the same atoms of each slab alone, for up to three pairs of endings. The values are those of the pair with the highest work of separation less the cost of its two cuts, which is the potential's less what the bare slabs gain in DFT. Band edges are those of the unstrained bulk crystals in HSE06, plus any spin–orbit shift from r²SCAN in VASP, lined up by the atoms' potentials in each slab's middle, and followed to the interface along any field there.", "check_against_measurements": {"summary": "The barriers were compared with published measurements on 249 pairs, whatever face was measured and with a pair's two barriers related by its measured gap, and were 0.45 eV off for electrons and 0.53 for holes (root mean square), with the largest misses on wide gaps. Their differences between two substrates under one metal beat predicting none, though for electrons only narrowly without the gaps of over 5 eV, but those between two metals on one substrate didn't: they were 0.44 eV off against 0.38, though 70% of those measured at 0.2 eV or more had the right sign. The works were compared with those of 62 pairs, mostly from liquid drops on ceramics or glass and then raised by 28% (the median by which the solid metals' calculated surface energies exceed their liquids' measured surface tensions), and were 0.76 J/m² too high on average, most of all on nitrides, SiC and diamond, and their differences were worse than predicting none (1.04 against 0.54 J/m²). The dipole is unchecked. Where two metals' barriers were calculated to differ by 0.65 eV or more, the measured difference was typically a third of that, so a ranking of metals is the calculation's, and may not hold in real contacts. The 25 electron barriers that were calculated at 0.6 eV or less, with 1.5 eV or more for holes, were 0.5 eV too low on average. About a fifth of the library was added after this comparison: most of its magnets, ordered alloys and semimetals, every crystal of over 24 atoms, and those with Pr, Nd or a noble gas. Eleven electron barriers with those metals, seven of them Cr's, were then 0.77 eV off, or 0.43 without Cr on BN, which was 2.2 eV too low. Three more were stopped unfinished.", "properties": {"electron barrier": {"bar": "missed, with an error in a change of substrate of 0.63 eV, against a bar of 0.40 and 1.31 for predicting no change", "least_change_taken_as_resolved": "0.65 eV"}, "hole barrier": {"bar": "missed, with an error in a change of substrate of 0.80 eV, against a bar of 0.40 and 1.71 for predicting no change", "least_change_taken_as_resolved": "0.8 eV"}}, "failed": {"a barrier's change between two metals on one substrate": "an error of 0.44 eV, against a bar of 0.40 and 0.38 for predicting no change", "work of separation": "an error in a change of 1.04 J/m², against a bar of 0.45 and 0.54 for predicting no change"}}, "known_limit": "Against measurements of liquid metals on crystals with a gap, this method's works of separation did worse than predicting no change. They are those of ideal, clean faces, and can be many times the measured ones, above all on diamond, SiC and nitrides. Our DFT code often warns that a k-mesh, which is shifted off Γ, lacks the crystal's symmetry. For 107 bulk crystals with that warning, the HSE06 gaps were within 0.1 eV of VASP's. Its effect on the slabs is untested.", "warnings": ["r²SCAN often makes a magnetic metal's moments too large, as it may NiMnSb's.", "Nothing tests how far the two crystals would react in time, or whether this interface could be grown. Other faces, endings or oxygen contents can give very different values."], "substrate": {"formula": "BaF2", "space_group": "Fm-3m", "lattice_lengths_A": [6.155, 6.155, 6.155], "face": "(111)", "cells_in_the_ending": 1, "outer_planes_before_relaxing": "F, Ba at 0.9 Å, F at 1.8 Å", "on_the_relaxed_bare_face": "each element's outermost atom lies at a depth of 0.0 Å for F and 0.8 Å for Ba", "hse06_gap_eV": 8.84, "r2scan_rvv10_gap_without_spin_orbit_coupling_eV": 7.31, "spin_orbit_coupling_included": true, "bare_ionisation_energy_eV": 8.9, "bare_electron_affinity_eV": 0.06}, "film": {"formula": "NiMnSb", "space_group": "F-43m", "lattice_lengths_A": [5.867, 5.867, 5.867], "face": "(111)", "cells_in_the_ending": 1, "outer_planes_before_relaxing": "Mn, Ni at 0.8 Å, Sb at 1.7 Å", "on_the_relaxed_bare_face": "each element's outermost atom lies at a depth of 0.0 Å for Mn, 0.6 Å for Ni and 1.2 Å for Sb", "note": "The lattice lengths are the unstrained crystal's, and the bare levels the strained film's.", "bare_work_function_eV": 3.43}, "fit": "1 cell of NiMnSb(111) on 1 of BaF₂(111), with [1-10] along [10-1], in 16.4 Å² and 30 atoms; the film is strained by +4.9% and +4.9% in the plane and −5.4% along its normal", "values": {"electron_barrier_eV": 2.0, "hole_barrier_eV": 6.84, "work_of_separation_J_per_m2": 0.99, "shortest_distance_across_A": 2.11, "interface_dipole_eV": 1.37}, "standard_errors": {}, "definitions": {"electron_barrier_eV": "The substrate's conduction edge less the Fermi level.", "hole_barrier_eV": "The Fermi level less the substrate's valence edge.", "work_of_separation_J_per_m2": "The energy to part the interface into two relaxed slabs, with the film still strained.", "shortest_distance_across_A": "The shortest distance between an atom of the substrate and one of the film.", "interface_dipole_eV": "How far joining raises the film's levels against the substrate's, from where a common vacuum level puts them."}, "search": ["the learned potential PET-MAD, with D3's dispersion, relaxed 32 placings, and has a work of separation of 2.00 J/m² for this one", "BaF₂ ends, before relaxing and in one cell of its face, in F, Ba at 0.9 Å, F at 1.8 Å", "NiMnSb ends, before relaxing and in one cell of its face, in Mn, Ni at 0.8 Å, Sb at 1.7 Å", "the potential has no spin, and was given Ti in place of Mn", "in the search, magnetic NiMnSb kept its bulk's structure throughout"], "other_endings": [], "bonding": "shortest distance across 2.11 Å (Mn–F, the film's atom first); contacts within 1.17 times their covalent radii and 0.7 Å of both atoms' shortest: Mn–F 6.1 per nm² at 2.11 Å, Ni–Ba 6.1 per nm² at 3.57 Å", "magnetism": ["bulk NiMnSb is ferromagnetic, with 3.9 µB on Mn and 4.0 µB for each formula unit, which came lowest from 9 collinear starts in VASP's r²SCAN before it was relaxed, by 77 meV for each magnetic atom; longer and non-collinear orders weren't tried, and the real crystal's may differ", "in our DFT code's spheres, which differ from VASP's, its magnetic atoms nearest the interface have 3.8 µB on Mn, against 4.2 µB on Mn at the bare face; inside the slab they have 3.9 µB on Mn", "with spins started as in the bulk, the joined cell has 17.2 µB, and its parts 17.5"], "moments_of_the_structures_atoms_bohr_magnetons": [0.0, -0.0, 0.0, 0.0, -0.0, 0.0, 0.0, -0.0, 0.0, 0.0, 0.0, 0.0, 0.0, 0.0, 0.0, 0.0, -0.0, 0.04, -0.11, 0.14, 3.79, -0.03, 0.26, 3.93, -0.03, 0.28, 4.0, -0.01, 0.39, 3.75], "structure": {"cell_A": [[4.352, 0.0, 0.0], [-2.176, 3.769, 0.0], [0.0, 0.0, 46.08]], "symbols": "F Ba F F Ba F F Ba F F Ba F F Ba F F Ba F Sb Ni Mn Sb Ni Mn Sb Ni Mn Sb Ni Mn", "substrate_atoms": 18, "positions_from_the_learned_potential_A": [[2.18, 3.77, 6.68], [2.17, 1.25, 7.5], [-0.0, 2.51, 8.41], [2.18, 1.26, 10.15], [-0.0, 2.51, 11.06], [0.0, 0.0, 11.96], [0.0, 2.51, 13.74], [0.0, 0.0, 14.62], [2.18, 1.26, 15.51], [0.0, 0.0, 17.29], [2.18, 1.26, 18.18], [0.0, 2.51, 19.07], [2.18, 1.26, 20.84], [0.0, 2.51, 21.66], [0.0, 0.0, 22.66], [0.02, 2.53, 24.49], [0.02, 0.01, 25.27], [2.2, 1.26, 26.23], [0.03, 2.52, 39.4], [0.03, 0.01, 38.6], [2.2, 1.26, 37.8], [0.03, 0.01, 36.2], [2.2, 1.26, 35.4], [0.03, 2.52, 34.6], [2.2, 1.26, 32.99], [0.03, 2.52, 32.19], [0.03, 0.01, 31.39], [0.03, 2.52, 29.79], [0.03, 0.01, 28.99], [2.2, 1.26, 28.19]], "relaxed_positions_A": [[2.18, 3.77, 6.68], [2.17, 1.25, 7.5], [-0.0, 2.51, 8.41], [2.18, 1.26, 10.15], [-0.0, 2.51, 11.06], [0.0, 0.0, 11.96], [0.0, 2.51, 13.74], [0.0, 0.0, 14.62], [2.18, 1.26, 15.51], [0.0, 0.0, 17.29], [2.18, 1.26, 18.18], [0.0, 2.51, 19.07], [2.18, 1.26, 20.84], [0.0, 2.51, 21.76], [0.01, 0.0, 22.68], [0.02, 2.52, 24.45], [0.02, 0.01, 25.36], [2.2, 1.26, 26.18], [0.02, 2.53, 39.35], [0.02, 0.01, 38.54], [2.19, 1.27, 37.74], [0.02, 0.01, 36.14], [2.19, 1.27, 35.34], [0.02, 2.53, 34.54], [2.19, 1.27, 32.94], [0.02, 2.53, 32.09], [0.03, 0.01, 31.42], [0.02, 2.52, 29.51], [0.02, 0.01, 28.93], [2.2, 1.26, 28.29]], "largest_force_eV_per_A": 0.073}, "run_times": ["structure search with the learned potential PET-MAD and D3 (30 atoms): 86 s on 16 vCPUs (AMD EPYC).", "r²SCAN+rVV10 potentials and edges of a bulk crystal in our DFT code (3 atoms): 10 s on 16 vCPUs (AMD EPYC).", "HSE06 band edges of a bulk crystal in our DFT code (3 atoms): 6 s on 16 vCPUs (AMD EPYC).", "r²SCAN+rVV10 relaxation of a slab in our DFT code, 3 runs (12 to 30 atoms): 11 to 249 s each on 16 vCPUs (AMD EPYC).", "r²SCAN+rVV10 single point of a slab in our DFT code, 3 runs (12 to 30 atoms): 28 to 240 s each on 16 vCPUs (AMD EPYC)."]}